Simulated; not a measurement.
{"series": "Diffusion of Mo in place of Si, with one Si vacancy, along grain boundaries of NiSi2 (fluorite)", "what_changes": "the boundary", "about": "These values are gathered from the members' own records, and the series may have further members that aren't given here. A pair of members is compared in the methods that have both. The methods disagree on it if two put it in opposite orders, each by more than any stated margin, and it's otherwise too close to tell if one is within that margin. Signs are counted likewise. A percentage is null where the mean size is within the margin. Agreement between methods doesn't show that they're right.", "quantities": [{"quantity": "migration barrier in the easiest direction, in eV", "methods_and_checks": ["r²SCAN forms and saddles in the DFT code, from a learned potential's search, with the other methods as single points on those structures, scaled to their own lattices. They're at 0 K, with one defect in a small periodic cell. Each migration barrier counts from the lowest state in its own cell, so a boundary that binds the mover can have a higher one than the crystal and still carry more. A migration barrier leaves out the cost of forming the defect. Antisites weren't sought beside a guest, while one of the host's own defects stands for any small group that was found with that atom less or more. Too few measurements could be compared to pass or fail our migration barriers in conducting compounds. The mean error of r²SCAN was 1.56 eV for 3 loosely measured activation energies of guests in films of TiN (205% of their size, with all of ours too high). Such measurements disagree widely, and a film may have open gaps between its grains. "], "members": [{"member": "Σ11 (113)[1-10] symmetric tilt boundary", "r²SCAN": 2.21, "PBEsol": 2.04, "RPBE": 1.72}, {"member": "Σ5 (310)[001] symmetric tilt boundary", "note": "At the boundary a lone Si vacancy's lowest form has antisites in r²SCAN. Those weren't sought systematically beside the guest, so the pair may be only metastable, and its values don't compare with that vacancy's.", "r²SCAN": 2.28, "PBEsol": 2.1, "RPBE": 2.05}, {"member": "Σ5 (210)[001] symmetric tilt boundary", "r²SCAN": 1.8, "PBEsol": 1.83, "RPBE": 1.71}], "agreement": {"margin": 0.05, "all methods": {"on_each_member's_sign": {"agree": 3, "disagree": 0}, "on_each_pair's_order": {"agree": 2, "disagree": 0, "too_close_to_tell": 1}}, "PBEsol against r²SCAN": {"on_each_member's_sign": {"agree": 3, "disagree": 0}, "on_each_pair's_order": {"agree": 3, "disagree": 0}, "mean_difference": -0.107, "mean_absolute_difference_as_percent_of_the_mean_size": 6.0, "mean_absolute_difference_in_changes_between_members_as_percent_of_their_mean_size": 43.7}, "RPBE against r²SCAN": {"on_each_member's_sign": {"agree": 3, "disagree": 0}, "on_each_pair's_order": {"agree": 2, "disagree": 0, "too_close_to_tell": 1}, "mean_difference": -0.27, "mean_absolute_difference_as_percent_of_the_mean_size": 12.9, "mean_absolute_difference_in_changes_between_members_as_percent_of_their_mean_size": 83.3}}}, {"quantity": "segregation energy of the lowest state, in eV (negative where it's bound)"}, {"quantity": "migration barrier in the easiest direction less the perfect crystal's, in eV", "methods_and_checks": ["r²SCAN forms and saddles in the DFT code, from a learned potential's search, with the other methods as single points on those structures, scaled to their own lattices. They're at 0 K, with one defect in a small periodic cell. Each migration barrier counts from the lowest state in its own cell, so a boundary that binds the mover can have a higher one than the crystal and still carry more. A migration barrier leaves out the cost of forming the defect. Antisites weren't sought beside a guest, while one of the host's own defects stands for any small group that was found with that atom less or more. Too few measurements could be compared to pass or fail our migration barriers in conducting compounds. The mean error of r²SCAN was 1.56 eV for 3 loosely measured activation energies of guests in films of TiN (205% of their size, with all of ours too high). Such measurements disagree widely, and a film may have open gaps between its grains. "], "members": [{"member": "Σ11 (113)[1-10] symmetric tilt boundary", "note": "For Mo in place of Si, with one Si vacancy, in the perfect crystal: the final single point at its lowest form is magnetic, which lowers it by 0.06 eV in r²SCAN, and it wasn't relaxed in that state.", "r²SCAN": -0.22, "PBEsol": -0.21, "RPBE": -0.62}, {"member": "Σ5 (310)[001] symmetric tilt boundary", "note": "For Mo in place of Si, with one Si vacancy, in the perfect crystal: the final single point at its lowest form is magnetic, which lowers it by 0.06 eV in r²SCAN, and it wasn't relaxed in that state. At the boundary a lone Si vacancy's lowest form has antisites in r²SCAN. Those weren't sought systematically beside the guest, so the pair may be only metastable, and its values don't compare with that vacancy's.", "r²SCAN": -0.16, "PBEsol": -0.15, "RPBE": -0.29}, {"member": "Σ5 (210)[001] symmetric tilt boundary", "note": "For Mo in place of Si, with one Si vacancy, in the perfect crystal: the final single point at its lowest form is magnetic, which lowers it by 0.06 eV in r²SCAN, and it wasn't relaxed in that state.", "r²SCAN": -0.63, "PBEsol": -0.43, "RPBE": -0.63}], "agreement": {"margin": 0.05, "all methods": {"on_each_member's_sign": {"agree": 3, "disagree": 0}, "on_each_pair's_order": {"agree": 2, "disagree": 0, "too_close_to_tell": 1}}, "PBEsol against r²SCAN": {"on_each_member's_sign": {"agree": 3, "disagree": 0}, "on_each_pair's_order": {"agree": 3, "disagree": 0}, "mean_difference": 0.0733, "mean_absolute_difference_as_percent_of_the_mean_size": 21.8, "mean_absolute_difference_in_changes_between_members_as_percent_of_their_mean_size": 40.4}, "RPBE against r²SCAN": {"on_each_member's_sign": {"agree": 3, "disagree": 0}, "on_each_pair's_order": {"agree": 2, "disagree": 0, "too_close_to_tell": 1}, "mean_difference": -0.177, "mean_absolute_difference_as_percent_of_the_mean_size": 52.5, "mean_absolute_difference_in_changes_between_members_as_percent_of_their_mean_size": 85.1}}}, {"quantity": "activation energy of that mover's dilute flux in the easiest direction less the perfect crystal's, in eV (with the segregation energy counted)", "methods_and_checks": ["r²SCAN forms and saddles in the DFT code, from a learned potential's search, with the other methods as single points on those structures, scaled to their own lattices. They're at 0 K, with one defect in a small periodic cell. Each migration barrier counts from the lowest state in its own cell, so a boundary that binds the mover can have a higher one than the crystal and still carry more. A migration barrier leaves out the cost of forming the defect. Antisites weren't sought beside a guest, while one of the host's own defects stands for any small group that was found with that atom less or more. Too few measurements could be compared to pass or fail our migration barriers in conducting compounds. The mean error of r²SCAN was 1.56 eV for 3 loosely measured activation energies of guests in films of TiN (205% of their size, with all of ours too high). Such measurements disagree widely, and a film may have open gaps between its grains. "], "members": [{"member": "Σ11 (113)[1-10] symmetric tilt boundary", "note": "For Mo in place of Si, with one Si vacancy, in the perfect crystal: the final single point at its lowest form is magnetic, which lowers it by 0.06 eV in r²SCAN, and it wasn't relaxed in that state.", "r²SCAN": -0.6, "PBEsol": -0.73, "RPBE": -1.0}, {"member": "Σ5 (310)[001] symmetric tilt boundary", "note": "For Mo in place of Si, with one Si vacancy, in the perfect crystal: the final single point at its lowest form is magnetic, which lowers it by 0.06 eV in r²SCAN, and it wasn't relaxed in that state. At the boundary a lone Si vacancy's lowest form has antisites in r²SCAN. Those weren't sought systematically beside the guest, so the pair may be only metastable, and its values don't compare with that vacancy's."}, {"member": "Σ5 (210)[001] symmetric tilt boundary", "note": "For Mo in place of Si, with one Si vacancy, in the perfect crystal: the final single point at its lowest form is magnetic, which lowers it by 0.06 eV in r²SCAN, and it wasn't relaxed in that state.", "r²SCAN": -0.97, "PBEsol": -1.03, "RPBE": -1.22}]}]}